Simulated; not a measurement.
{"formula": "Mg3Ag13", "space_group": "P4mm", "property": "orbital make-up of the electronic states", "method": {"name": "r²SCAN, with Löwdin's projections of the states", "program": "our DFT code", "known_error": "In our tests on 61 crystals, our DFT code and VASP agreed within 0.05 eV on a centre and 1 point on a share nine times in ten, but another choice of orbitals often changes a share by 10 to 60% of itself, and typically moves a centre by 0.1 eV, or by 0.3 for an early metal's d and 0.7 for a metal's p."}, "notes": ["Our DFT code projects the states on free atoms' orbitals, made orthogonal by Löwdin's method, and our own script averages over energy, so counts and shares are approximate.", "A shell's centre is the mean energy of the middle 80% of its filled states, over all its element's atoms, and its marks are the means around their 10% and 90% points. Its count includes its share of the bonds, so a formally empty shell has one too.", "Energies are from the Fermi level, and states are counted down to −12 eV. A shell may have gaps between its marks, so its centre is a mean and needn't be a level. Weight in a distant band can pull a mark far out, and the centre too.", "Densities of states are of both spins, and are converged to about 5%, except beside narrow peaks and in dips. Those at the Fermi level are averaged over about 0.1 eV, so beside a steep edge they take in its tail."], "caution": "Some of these results are doubtful; see the notes after them.", "structure": {"cell": {"a": 4.112, "c": 16.453}, "sites": [["Mg", "1a", 0, 0, 0], ["Mg", "1a", 0, 0, 0.2521], ["Mg", "1b", 0.5, 0.5, 0.5004], ["Ag", "1a", 0, 0, 0.5013], ["Ag", "1a", 0, 0, 0.7499], ["Ag", "1b", 0.5, 0.5, 0.0014], ["Ag", "1b", 0.5, 0.5, 0.2493], ["Ag", "1b", 0.5, 0.5, 0.752], ["Ag", "2c", 0.5, 0, 0.1256], ["Ag", "2c", 0.5, 0, 0.3757], ["Ag", "2c", 0.5, 0, 0.6258], ["Ag", "2c", 0.5, 0, 0.876]], "relaxed_in": "r²SCAN", "starting_structure": "a guess, made by putting other elements into another crystal's structure, and relaxing or resizing it with learned potentials"}, "values": {"filled_shells": {"Ag 4d": {"electrons_per_atom": 9.9, "centre_eV": -4.97, "lower_mark_eV": -6.2, "upper_mark_eV": -3.7}}, "states_at_the_fermi_level_per_eV_per_atom": 0.25, "mean_states_per_eV_per_atom_in_ranges_from_the_fermi_level": {"−1.5 to 0 eV": 0.27, "−0.3 to 0 eV": 0.27, "0 to 0.3 eV": 0.23, "0 to 1.5 eV": 0.26}, "shares_at_the_fermi_level_percent": {"Ag 4d": 11, "the rest": 89}, "states_at_the_fermi_level_per_eV_per_atom_of_its_element": {"Ag 4d": 0.033}}, "ground_state": {"method": "r²SCAN", "program": "our DFT code", "energy_above_hull_meV_per_atom": 0, "magnetic_order": "none"}, "notes_on_the_results": {"notes": ["Within 1.5 eV of the Fermi level the density of states, per eV and atom and averaged over about 0.1 eV, is highest (0.31) at −0.45 eV. Within 1.5 eV of the Fermi level it is lowest (0.22) at −1.25 eV.", "The rest of the states lies in shells that aren't named, such as most elements' outer s, or in no orbital, as between the atoms. At the Fermi level it is so large that the named shells are a poor description. Most metals' empty p shells aren't projected on, so their neighbours' counts and shares take in part of that weight."]}, "run_times": {"this_property": ["Our DFT code, r²SCAN single point with density of states (16 atoms, 243 k-points, 1,024-point k-mesh for the density of states): 99 s on 16 vCPUs (Intel Xeon)."]}}